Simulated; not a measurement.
{"formula": "Mg5Ga2As6", "space_group": "Pbam", "property": "band gap", "method": {"name": "HSE06, without phonons or spin–orbit coupling, but for the values that name the coupling", "program": "dft", "known_error": "In our tests on 27 semiconductors to which it gave under 1 eV, HSE06 missed the measured gap by 0.2 eV on average."}, "notes": ["HSE06's band edges were sought on its k-mesh, at points where the ground state's bands lie at or near their edges, and where its own levels pointed to a narrower gap. So a place that symmetry doesn't fix is usually taken from those bands, and is only rough.", "The change that spin–orbit coupling makes to the gap is from HSE06 made self-consistent with it.", "Coordinates of k are in the reciprocal axes of the conventional cell."], "caution": "Some of these results are doubtful; see the notes after them.", "values": {"band_gap_eV": 0.1, "gap_type": "indirect", "valence_top_at": "Γ", "conduction_bottom_at": "near k = (0.2, 0, 0)", "least_direct_gap_eV": 0.15, "least_direct_gap_at": "near k = (0.2, 0, 0)", "band_gap_with_spin_orbit_eV": 0.1, "least_direct_gap_with_spin_orbit_eV": 0.16}, "structure": {"cell": {"a": 10.759, "b": 12.343, "c": 4.007}, "sites": [["Mg", "2a", 0, 0, 0], ["Mg", "4g", 0.1111, 0.2465, 0], ["Mg", "4g", 0.2075, 0.4846, 0], ["Ga", "4h", 0.1382, 0.7032, 0.5], ["As", "4g", 0.1366, 0.8173, 0], ["As", "4h", 0.0546, 0.4111, 0.5], ["As", "4h", 0.1644, 0.0972, 0.5]], "relaxed_in": "r²SCAN", "starting_structure": "a guess, made by putting other elements into another crystal's structure, and relaxing or resizing it with learned potentials"}, "ground_state": {"method": "r²SCAN", "program": "dft", "energy_above_hull_meV_per_atom": 108, "band_gap_eV": 0.0, "magnetic_order": "none"}, "notes_on_the_results": {"notes": ["At their nearest, the two edges' k-points lie 0.11 Å⁻¹ apart.", "In so narrow a gap the coupling may have inverted the bands, which this calculation doesn't check.", "The remaining notes are on the crystal's structure and ground state.", "The ground state's bands, in r²SCAN, touch or overlap only slightly, and that functional can close a real gap."]}, "run_times": {"this_property": ["HSE06 single point with band energies, 7 runs (26 atoms): from 35 s (24 k-points, bands at 14 k-points) to 72 s (32 k-points, bands at 9 k-points) on 32 vCPUs, summing to 6.1 min.", "HSE06 single point with band energies, 4 runs (26 atoms, 6 k-points): from 27 s (bands at 9 k-points) to 50 s (bands at 10 k-points) on 16 vCPUs, summing to 2.5 min.", "r²SCAN+SOC single point with band energies (26 atoms, 48 k-points, with a search for the band edges over many further k-points): 2.0 min on 16 vCPUs (AMD EPYC).", "HSE06+SOC single point with band energies, 3 runs (26 atoms, 24 k-points): from 15 min (bands at 2 k-points) to 29 min (bands at 15 k-points) on 8 vCPUs (AMD EPYC), summing to 72 min.", "Together these used 14 vCPU-hours."]}}